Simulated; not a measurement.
{"formula": "CeNiRuGe2", "space_group": "P4/nmm", "property": "plasma frequency and Fermi velocity", "method": {"name": "r²SCAN", "program": "The DFT code and BoltzTraP2 26.3.1", "known_error": "In our tests on 28 metals, its plasma frequencies missed the measured ones by 13% in the median and were mostly too high, most of all in the magnets Fe and FeSn, at 1.7 and 2.6 times the measured."}, "notes": ["BoltzTraP2 interpolated the bands from 432 irreducible k-points. The sums over the Fermi surface are at 300 K, without spin–orbit coupling. The plasma frequency is Drude's, unscreened. All electrons are taken to have one mean free path λ, which isn't calculated. Correlations that make electrons heavier are left out.", "These are the figures of the magnetic order that is given, and can change much with that order.", "Where Ce's 4f states lie at the Fermi level, their correlation can make the real velocity and plasma frequency far lower.", "The remaining notes are on the crystal's structure and ground state.", "r²SCAN leaves the 4f electron of trivalent Ce at the Fermi level, which can make an insulator a metal. A partly filled 4f shell has several states in r²SCAN, and a calculation can end in one that is up to 0.1 eV per atom above the lowest.", "r²SCAN can give a metal moments that are too large, or that the real one lacks, and can choose the wrong order."], "values": {"plasma_frequency_eV": 2.6, "rms_fermi_velocity_1e5_m_per_s": 2.75, "resistivity_times_mean_free_path_1e-16_ohm_m2": 22.1, "lowest_plasma_frequency_eV": 1.52, "highest_plasma_frequency_eV": 3.0, "resistivity_times_mean_free_path_along_best_axis_1e-16_ohm_m2": 16.8, "resistivity_times_mean_free_path_along_worst_axis_1e-16_ohm_m2": 59.6}, "structure": {"origin_choice": 2, "cell": {"a": 4.255, "c": 9.467}, "sites": [["Ce", "2c", 0.25, 0.25, 0.25], ["Ni", "2c", 0.25, 0.25, 0.6173], ["Ru", "2a", 0.75, 0.25, 0], ["Ge", "2b", 0.75, 0.25, 0.5], ["Ge", "2c", 0.25, 0.25, 0.8692]], "relaxed_in": "r²SCAN", "starting_structure": "a guess, made by putting other elements into another crystal's structure, and relaxing or resizing it with learned potentials"}, "ground_state": {"method": "r²SCAN", "program": "dft", "energy_above_hull_meV_per_atom": 2, "magnetic_order": "antiferromagnetic"}, "notes_on_the_results": {"notes": ["The plasma frequency is 3.00 eV in the ab plane and 1.52 along c, with a root mean square of 2.60. On their own k-mesh, these sums have 0.59 states per eV and atom at the Fermi level.", "The resistivity times λ is 16.8 × 10⁻¹⁶ Ω m² in the ab plane and 59.6 along c, with a harmonic mean of 22.1."]}, "run_times": {"this_property": ["r²SCAN single point with band energies, 8 runs (20 atoms, 256 k-points, spin-polarised): from 21 s (bands at 40 k-points) to 3.1 min (bands at 320 k-points) on 16 vCPUs, summing to 11 min.", "BoltzTraP2, band interpolation and Boltzmann transport, 4 runs (20 atoms, 36 bands): from 5 s (40 irreducible k-points) to 19 s (432 irreducible k-points) on 4 vCPUs (AMD EPYC), summing to 35 s.", "Together these used 3.1 vCPU-hours."]}}